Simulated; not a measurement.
{"series": "Wet etching by water, helped by H₃PO₄, with 3 further water molecules: Si–NHSiH₃, with NH₂ or H on the centre", "what_changes": "the number of H groups on the centre", "about": "These values are gathered from the members' own records, and the series may have further members that aren't given here. A pair of members is compared in the methods that have both. The methods disagree on it if two put it in opposite orders, each by more than any stated margin, and it's otherwise too close to tell if one is within that margin. Signs are counted likewise. A percentage is null where the mean size is within the margin. Agreement between methods doesn't show that they're right.", "quantities": [{"quantity": "the free-energy barrier at 25 °C, in kJ/mol, as the largest rise from the separate reactants, their complex or an intermediate", "methods_and_checks": ["Each cluster is a free molecule, whose name gives the bond that breaks after a dash, or as atoms 1 and 2 of its SMILES, and one step's rate isn't a film's etch rate. The functionals' values are def2-TZVPD single points by PySCF 2.15.1, in SMD water unless another continuum is named, on B3LYP-D4's structures, which a learned potential proposed, and with B3LYP-D4's vibrations. Any CCSD(T) is Psi4 1.11's DLPNO, with MP2's correction to the basis limit and ωB97M-V's solvation. The separate reactants are the cluster alone, and the etchant with its waters, each at 1 mol/L but for water, which is pure. Every method's barrier is along the path whose top is the lowest found by ωB97M-V, though it may start from a minimum beside that path, and every method's highest free energy is on that same path, which needn't be the lowest by the other methods. These calculations missed their check against measurements. ωB97M-V's barriers are 13 kJ/mol (17%) off on average for molecules in water, and order 49 of 53 clearly different pairs rightly, but its differences are about as far off as the measured ones are large. Against films' etch rates it's 27 kJ/mol (30%) off for Si, Ge and their compounds, and 44 (54%) too low for metals' oxides. It orders only 24 of 35 clear pairs of films rightly, and wrongly makes nitride faster than silica in dilute HF, and Ge slower than Si in H₂O₂.", "Water's own path also runs in such a bath, so a barrier above water's doesn't mean that this etchant slows the step."]}, {"quantity": "the path's highest free energy above the separate reactants at 25 °C, in kJ/mol", "methods_and_checks": ["Each cluster is a free molecule, whose name gives the bond that breaks after a dash, or as atoms 1 and 2 of its SMILES, and one step's rate isn't a film's etch rate. The functionals' values are def2-TZVPD single points by PySCF 2.15.1, in SMD water unless another continuum is named, on B3LYP-D4's structures, which a learned potential proposed, and with B3LYP-D4's vibrations. Any CCSD(T) is Psi4 1.11's DLPNO, with MP2's correction to the basis limit and ωB97M-V's solvation. The separate reactants are the cluster alone, and the etchant with its waters, each at 1 mol/L but for water, which is pure. Every method's barrier is along the path whose top is the lowest found by ωB97M-V, though it may start from a minimum beside that path, and every method's highest free energy is on that same path, which needn't be the lowest by the other methods. These calculations missed their check against measurements. ωB97M-V's barriers are 13 kJ/mol (17%) off on average for molecules in water, and order 49 of 53 clearly different pairs rightly, but its differences are about as far off as the measured ones are large. Against films' etch rates it's 27 kJ/mol (30%) off for Si, Ge and their compounds, and 44 (54%) too low for metals' oxides. It orders only 24 of 35 clear pairs of films rightly, and wrongly makes nitride faster than silica in dilute HF, and Ge slower than Si in H₂O₂.", "Water's own path also runs in such a bath, so a barrier above water's doesn't mean that this etchant slows the step."], "members": [{"member": "Si(NH₂)₃–NHSiH₃", "ωB97M-V": 5.1, "PBE0-D3(BJ)": 2.6, "r²SCAN-D4": 1.7, "LC-ωPBE-D3(BJ)": -1.5, "ωB97M-V in C-PCM": 17.1}, {"member": "SiH₃–NHSiH₃", "ωB97M-V": 50.3, "PBE0-D3(BJ)": 51.7, "r²SCAN-D4": 51.0, "LC-ωPBE-D3(BJ)": 48.9, "ωB97M-V in C-PCM": 56.0}], "agreement": {"margin": 4.0, "all methods": {"on_each_member's_sign": {"agree": 1, "disagree": 0, "too_close_to_tell": 1}, "on_each_pair's_order": {"agree": 1, "disagree": 0}}, "PBE0-D3(BJ) against ωB97M-V": {"on_each_member's_sign": {"agree": 1, "disagree": 0, "too_close_to_tell": 1}, "on_each_pair's_order": {"agree": 1, "disagree": 0}, "mean_difference": -0.55, "mean_absolute_difference_as_percent_of_the_mean_size": 7.0, "mean_absolute_difference_in_changes_between_members_as_percent_of_their_mean_size": 8.6}, "r²SCAN-D4 against ωB97M-V": {"on_each_member's_sign": {"agree": 1, "disagree": 0, "too_close_to_tell": 1}, "on_each_pair's_order": {"agree": 1, "disagree": 0}, "mean_difference": -1.35, "mean_absolute_difference_as_percent_of_the_mean_size": 7.4, "mean_absolute_difference_in_changes_between_members_as_percent_of_their_mean_size": 9.1}, "LC-ωPBE-D3(BJ) against ωB97M-V": {"on_each_member's_sign": {"agree": 1, "disagree": 0, "too_close_to_tell": 1}, "on_each_pair's_order": {"agree": 1, "disagree": 0}, "mean_difference": -4.0, "mean_absolute_difference_as_percent_of_the_mean_size": 14.4, "mean_absolute_difference_in_changes_between_members_as_percent_of_their_mean_size": 11.5}, "ωB97M-V in C-PCM against ωB97M-V": {"on_each_member's_sign": {"agree": 2, "disagree": 0}, "on_each_pair's_order": {"agree": 1, "disagree": 0}, "mean_difference": 8.85, "mean_absolute_difference_as_percent_of_the_mean_size": 31.9, "mean_absolute_difference_in_changes_between_members_as_percent_of_their_mean_size": 13.9}}}]}